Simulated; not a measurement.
{"material": "I4/mmm Ba₂SnO₄(001) on P4/nmm SnO(001)", "family": "junctions of semiconductors and insulators", "design": {"substrate": "SnO", "film": "Ba2SnO4", "fit": 1}, "method": "One abrupt interface between two stoichiometric slabs in vacuum, at 0 K, with the film strained to the substrate. Indices are on the axes of each space group's standard setting. Each crystal was relaxed beforehand in r²SCAN+rVV10 in VASP. The learned potential PET-MAD ranked its faces and endings, and with D3 chose the arrangement, and but for magnetic metals and some other magnets set the film's thinning and inner displacements and each slab's far face, which DFT holds as they are. r²SCAN+rVV10 in our DFT code (PAW, 480 eV, dipole correction) relaxed up to 6 Å on each side of the interface, and the same atoms of each slab alone, for up to three pairs of endings. The values are those of the pair with the highest work of separation less the cost of its two cuts, which is the potential's less what the bare slabs gain in DFT. Band edges are those of the unstrained bulk crystals in HSE06, plus any spin–orbit shift from r²SCAN in VASP, lined up by the atoms' potentials in each slab's middle, and followed to the interface along any field there.", "check_against_measurements": {"summary": "The valence offsets were compared with published measurements on 103 pairs, whatever face was measured, and the conduction offsets on 40, many of them derived from measured gaps. They were 0.91 and 0.93 eV off (root mean square). Half of the valence offsets were within 0.38 eV, but 19 missed by over 1 eV, and the worst by 3.9 eV. Sorted afterwards, those with a face that is said to be made neutral by a partly filled plane, or with a warning of a field, did no better than predicting no change, and those with a gap of over 6 eV were about 1.2 eV off. The work and the dipole are unchecked. About a fifth of the library was added after this comparison: most of its magnets, ordered alloys and semimetals, every crystal of over 24 atoms, and those with Pr, Nd or a noble gas.", "properties": {"valence offset": {"bar": "missed, with a mean error in a change of 0.92 eV, against a bar of 0.35 and 1.76 for predicting no change", "least_change_taken_as_resolved": "0.95 eV"}, "conduction offset": {"bar": "missed, with a mean error in a change of 0.70 eV, against a bar of 0.35 and 1.42 for predicting no change", "least_change_taken_as_resolved": "0.95 eV"}}}, "known_limit": "Our DFT code often warns that a k-mesh, which is shifted off Γ, lacks the crystal's symmetry. For 107 bulk crystals with that warning, the HSE06 gaps were within 0.1 eV of VASP's. Its effect on the slabs is untested.", "warnings": ["Nothing tests how far the two crystals would react in time, or whether this interface could be grown. Other faces, endings or oxygen contents can give very different values."], "caution": "Some of these results are doubtful; see the notes after them.", "substrate": {"formula": "SnO", "space_group": "P4/nmm", "lattice_lengths_A": [3.797, 3.797, 4.771], "face": "(001)", "cells_in_the_ending": 1, "outer_planes_before_relaxing": "Sn, O₂ at 1.2 Å, Sn at 2.3 Å", "on_the_relaxed_bare_face": "each element's outermost atom lies at a depth of 0.0 Å for Sn and 1.2 Å for O", "hse06_gap_eV": 0.24, "r2scan_rvv10_gap_without_spin_orbit_coupling_eV": -0.01, "spin_orbit_coupling_included": true, "bare_ionisation_energy_eV": 4.36, "bare_electron_affinity_eV": 4.12}, "film": {"formula": "Ba2SnO4", "space_group": "I4/mmm", "lattice_lengths_A": [4.144, 4.144, 13.277], "face": "(001)", "cells_in_the_ending": 1, "outer_planes_before_relaxing": "BaO, SnO₂ at 2.1 Å", "on_the_relaxed_bare_face": "each element's outermost atom lies at a depth of 0.0 Å for O, 0.1 Å for Ba and 2.0 Å for Sn", "note": "The lattice lengths are the unstrained crystal's, and the bare levels the strained film's.", "hse06_gap_eV": 4.42, "r2scan_rvv10_gap_without_spin_orbit_coupling_eV": 3.47, "spin_orbit_coupling_included": true, "bare_ionisation_energy_eV": 4.97, "bare_electron_affinity_eV": 0.55}, "fit": "4 cells of Ba₂SnO₄(001) on 5 of SnO(001), with [100] along [120], in 72.1 Å² and 184 atoms; the film is strained by +2.5% and +2.5% in the plane and −1.4% along its normal", "values": {"valence_offset_eV": -1.13, "conduction_offset_eV": 3.05, "work_of_separation_J_per_m2": 0.27, "shortest_distance_across_A": 3.66, "interface_dipole_eV": -0.53, "alignment": "straddling (type I), with the lower conduction edge in SnO and the higher valence edge in SnO"}, "standard_errors": {}, "definitions": {"valence_offset_eV": "The film's valence edge less the substrate's.", "conduction_offset_eV": "The film's conduction edge less the substrate's.", "work_of_separation_J_per_m2": "The energy to part the interface into two relaxed slabs, with the film still strained.", "shortest_distance_across_A": "The shortest distance between an atom of the substrate and one of the film.", "interface_dipole_eV": "How far joining raises the film's levels against the substrate's, from where a common vacuum level puts them."}, "search": ["the learned potential PET-MAD, with D3's dispersion, relaxed 32 placings, and has a work of separation of 0.31 J/m² for this one", "SnO ends, before relaxing and in one cell of its face, in Sn, O₂ at 1.2 Å, Sn at 2.3 Å", "Ba₂SnO₄ ends, before relaxing and in one cell of its face, in BaO, SnO₂ at 2.1 Å"], "other_endings": [], "bonding": "shortest distance across 3.66 Å (O–Sn, the film's atom first); contacts within 1.17 times their covalent radii and 0.7 Å of both atoms' shortest: Ba–Sn 6.9 per nm² at 3.69–4.14 Å", "structure": {"cell_A": [[3.797, 7.594, 0.0], [-7.594, 3.797, 0.0], [0.0, 0.0, 56.0]], "symbols": "Sn O O Sn Sn O O Sn Sn O O Sn Sn O O Sn Sn O O Sn Sn O O Sn Sn O O Sn Sn O O Sn Sn O O Sn Sn O O Sn Sn O O Sn Sn O O Sn Sn O O Sn Sn O O Sn Sn O O Sn Sn O O Sn Sn O O Sn Sn O O Sn Sn O O Sn Sn O O Sn Sn O O Sn Sn O O Sn Sn O O Sn Sn O O Sn Sn O O Sn O Ba Sn O O Ba O O Ba Sn O O Ba O O Ba Sn O O Ba O O Ba Sn O O Ba O O Ba Sn O O Ba O O Ba Sn O O Ba O O Ba Sn O O Ba O O Ba Sn O O Ba O O Ba Sn O O Ba O O Ba Sn O O Ba O O Ba Sn O O Ba O O Ba Sn O O Ba O", "substrate_atoms": 100, "positions_from_the_learned_potential_A": [[-3.8, 5.7, 6.89], [-3.8, 3.8, 8.05], [-1.9, 5.7, 8.05], [-1.9, 3.8, 9.21], [-3.8, 5.7, 11.8], [-3.8, 3.8, 12.95], [-1.9, 5.7, 12.95], [-1.9, 3.8, 14.1], [-3.8, 5.7, 16.57], [-3.8, 3.8, 17.72], [-1.9, 5.7, 17.72], [-1.9, 3.8, 18.87], [-3.8, 5.7, 21.34], [-3.8, 3.8, 22.49], [-1.9, 5.7, 22.49], [-1.9, 3.8, 23.64], [-3.77, 5.68, 26.22], [-3.79, 3.78, 27.4], [-1.89, 5.66, 27.42], [-1.89, 3.77, 28.54], [-3.8, 9.5, 6.89], [-3.8, 7.6, 8.05], [-1.9, 9.5, 8.05], [-1.9, 7.6, 9.21], [-3.8, 9.49, 11.8], [-3.8, 7.59, 12.95], [-1.9, 9.49, 12.95], [-1.9, 7.59, 14.1], [-3.8, 9.49, 16.57], [-3.8, 7.59, 17.72], [-1.9, 9.49, 17.72], [-1.9, 7.59, 18.87], [-3.8, 9.49, 21.34], [-3.8, 7.59, 22.49], [-1.9, 9.49, 22.49], [-1.9, 7.59, 23.64], [-3.79, 9.51, 26.23], [-3.78, 7.59, 27.34], [-1.91, 9.5, 27.41], [-1.91, 7.59, 28.55], [-0.0, 1.9, 6.89], [-0.01, 0.0, 8.05], [-5.7, 5.7, 8.05], [-5.7, 3.8, 9.21], [-0.0, 1.9, 11.8], [0.0, 0.0, 12.95], [-5.7, 5.7, 12.95], [-5.7, 3.8, 14.1], [-0.0, 1.9, 16.57], [0.0, 0.0, 17.72], [-5.7, 5.7, 17.72], [-5.7, 3.8, 18.87], [-0.0, 1.9, 21.34], [0.0, 0.0, 22.49], [-5.7, 5.7, 22.49], [-5.7, 3.8, 23.64], [0.02, 1.91, 26.22], [-7.58, 3.82, 27.41], [-5.66, 5.69, 27.39], [-5.68, 3.8, 28.51], [-0.0, 5.7, 6.89], [-0.01, 3.8, 8.05], [1.89, 5.7, 8.05], [1.89, 3.8, 9.21], [-0.0, 5.7, 11.8], [-0.0, 3.8, 12.95], [1.9, 5.7, 12.95], [1.9, 3.8, 14.1], [-0.0, 5.7, 16.57], [-0.0, 3.8, 17.72], [1.9, 5.7, 17.72], [1.9, 3.8, 18.87], [-0.0, 5.7, 21.34], [-0.0, 3.8, 22.49], [1.9, 5.7, 22.49], [1.9, 3.8, 23.64], [0.02, 5.7, 26.26], [0.05, 3.79, 27.42], [1.92, 5.73, 27.43], [-5.66, 7.58, 28.54], [-3.8, 1.9, 6.89], [-0.01, 7.6, 8.05], [-1.9, 1.9, 8.05], [1.89, 7.6, 9.21], [-0.0, 9.49, 11.8], [-0.0, 7.59, 12.95], [-1.9, 1.9, 12.95], [1.9, 7.59, 14.1], [-0.0, 9.49, 16.57], [-0.0, 7.59, 17.72], [-1.9, 1.9, 17.72], [1.9, 7.59, 18.87], [-0.0, 9.49, 21.34], [-0.0, 7.59, 22.49], [-1.9, 1.9, 22.49], [1.9, 7.59, 23.64], [-0.0, 9.48, 26.23], [-0.03, 7.6, 27.42], [-1.89, 1.9, 27.34], [1.91, 7.62, 28.56], [-0.98, 8.72, 49.11], [-1.93, 2.07, 48.98], [-0.98, 8.72, 47.09], [0.91, 7.77, 47.09], [-3.83, 3.02, 47.09], [-1.94, 2.07, 45.19], [-0.98, 8.72, 45.04], [-1.93, 2.07, 42.61], [-0.98, 8.72, 42.46], [-1.93, 2.07, 40.56], [-3.83, 3.02, 40.56], [0.92, 7.77, 40.56], [0.92, 3.02, 38.66], [-1.93, 2.07, 38.51], [-0.97, 8.76, 36.08], [-1.95, 2.08, 35.92], [-0.98, 8.72, 34.04], [0.91, 7.76, 34.06], [-3.83, 3.02, 34.0], [-1.9, 2.06, 32.13], [0.9, 2.9, 32.02], [-2.88, 4.92, 49.11], [-0.03, 5.87, 48.98], [-2.88, 4.92, 47.09], [-0.98, 3.97, 47.09], [-1.93, 6.82, 47.09], [-0.04, 5.87, 45.19], [-2.88, 4.92, 45.04], [-0.03, 5.87, 42.61], [-2.88, 4.92, 42.46], [-0.03, 5.87, 40.56], [-1.93, 6.82, 40.56], [-0.98, 3.97, 40.56], [2.81, 6.82, 38.66], [-0.03, 5.87, 38.51], [-2.89, 4.88, 36.08], [-0.03, 5.86, 35.92], [-2.88, 4.92, 34.03], [-0.99, 3.97, 34.02], [-1.93, 6.82, 34.1], [-0.09, 5.94, 32.12], [2.83, 6.87, 32.02], [2.81, 6.82, 49.11], [-5.73, 3.97, 48.98], [2.81, 6.82, 47.09], [-2.88, 9.67, 47.09], [-0.03, 1.12, 47.09], [-5.73, 3.97, 45.19], [2.81, 6.82, 45.04], [-5.73, 3.97, 42.61], [2.82, 6.82, 42.46], [-5.73, 3.97, 40.56], [-0.03, 1.12, 40.56], [-2.88, 9.66, 40.56], [-2.88, 4.92, 38.66], [-5.73, 3.97, 38.51], [2.8, 6.76, 36.08], [-5.73, 3.96, 35.93], [2.81, 6.81, 34.03], [-2.88, 9.66, 34.04], [-0.04, 1.12, 34.11], [-5.76, 4.0, 32.17], [-2.88, 5.0, 32.02], [0.91, 3.02, 49.11], [-3.83, 7.77, 48.98], [0.91, 3.02, 47.09], [-4.78, 5.87, 47.09], [1.86, 4.92, 47.09], [-3.83, 7.77, 45.19], [0.92, 3.02, 45.04], [-3.83, 7.76, 42.61], [0.92, 3.02, 42.46], [-3.83, 7.77, 40.56], [1.86, 4.92, 40.56], [-4.78, 5.87, 40.56], [-0.98, 8.72, 38.66], [-3.83, 7.76, 38.51], [0.91, 3.07, 36.08], [-3.85, 7.77, 35.92], [0.91, 3.02, 34.03], [-4.78, 5.87, 34.08], [1.86, 4.91, 33.98], [-3.83, 7.75, 32.13], [-0.99, 8.62, 32.02]], "relaxed_positions_A": [[-3.8, 5.7, 6.89], [-3.8, 3.8, 8.05], [-1.9, 5.7, 8.05], [-1.9, 3.8, 9.21], [-3.8, 5.7, 11.8], [-3.8, 3.8, 12.95], [-1.9, 5.7, 12.95], [-1.9, 3.8, 14.1], [-3.8, 5.7, 16.57], [-3.8, 3.8, 17.72], [-1.9, 5.7, 17.72], [-1.9, 3.8, 18.87], [-3.8, 5.7, 21.34], [-3.8, 3.8, 22.49], [-1.9, 5.7, 22.49], [-1.9, 3.8, 23.64], [-3.79, 5.69, 26.17], [-3.8, 3.78, 27.33], [-1.9, 5.66, 27.35], [-1.91, 3.78, 28.49], [-3.8, 9.5, 6.89], [-3.8, 7.6, 8.05], [-1.9, 9.5, 8.05], [-1.9, 7.6, 9.21], [-3.8, 9.49, 11.8], [-3.8, 7.59, 12.95], [-1.9, 9.49, 12.95], [-1.9, 7.59, 14.1], [-3.8, 9.49, 16.57], [-3.8, 7.59, 17.72], [-1.9, 9.49, 17.72], [-1.9, 7.59, 18.87], [-3.8, 9.49, 21.34], [-3.8, 7.59, 22.49], [-1.9, 9.49, 22.49], [-1.9, 7.59, 23.64], [-3.8, 9.51, 26.18], [-3.79, 7.6, 27.28], [-1.91, 9.5, 27.34], [-1.92, 7.6, 28.49], [-0.0, 1.9, 6.89], [-0.01, 0.0, 8.05], [-5.7, 5.7, 8.05], [-5.7, 3.8, 9.21], [0.0, 1.9, 11.8], [0.0, 0.0, 12.95], [-5.7, 5.7, 12.95], [-5.7, 3.8, 14.1], [0.0, 1.9, 16.57], [0.0, 0.0, 17.72], [-5.7, 5.7, 17.72], [-5.7, 3.8, 18.87], [0.0, 1.9, 21.34], [0.0, 0.0, 22.49], [-5.7, 5.7, 22.49], [-5.7, 3.8, 23.64], [0.01, 1.91, 26.18], [-7.59, 3.82, 27.34], [-5.68, 5.69, 27.33], [-5.69, 3.8, 28.46], [-0.0, 5.7, 6.89], [-0.01, 3.8, 8.05], [1.89, 5.7, 8.05], [1.89, 3.8, 9.21], [0.0, 5.7, 11.8], [0.0, 3.8, 12.95], [1.9, 5.7, 12.95], [1.9, 3.8, 14.1], [0.0, 5.7, 16.57], [0.0, 3.8, 17.72], [1.9, 5.7, 17.72], [1.9, 3.8, 18.87], [0.0, 5.7, 21.34], [0.0, 3.8, 22.49], [1.9, 5.7, 22.49], [1.9, 3.8, 23.64], [0.0, 5.69, 26.2], [0.03, 3.79, 27.36], [1.91, 5.73, 27.35], [-5.67, 7.59, 28.5], [-3.8, 1.9, 6.89], [-0.01, 7.6, 8.05], [-1.9, 1.9, 8.05], [1.89, 7.6, 9.21], [0.0, 9.49, 11.8], [0.0, 7.59, 12.95], [-1.9, 1.9, 12.95], [1.9, 7.59, 14.1], [0.0, 9.49, 16.57], [0.0, 7.59, 17.72], [-1.9, 1.9, 17.72], [1.9, 7.59, 18.87], [0.0, 9.49, 21.34], [0.0, 7.59, 22.49], [-1.9, 1.9, 22.49], [1.9, 7.59, 23.64], [-0.01, 9.49, 26.17], [-0.03, 7.6, 27.34], [-1.9, 1.9, 27.28], [1.9, 7.62, 28.5], [-0.99, 8.71, 49.07], [-1.93, 2.07, 48.94], [-0.99, 8.71, 47.05], [0.91, 7.76, 47.05], [-3.83, 3.02, 47.05], [-1.94, 2.07, 45.15], [-0.99, 8.72, 45.01], [-1.93, 2.07, 42.57], [-0.98, 8.71, 42.42], [-1.94, 2.07, 40.52], [-3.83, 3.02, 40.52], [0.91, 7.76, 40.52], [0.91, 3.02, 38.62], [-1.93, 2.06, 38.47], [-0.97, 8.74, 36.02], [-1.94, 2.07, 35.88], [-0.98, 8.71, 33.98], [0.92, 7.75, 33.99], [-3.83, 3.02, 33.96], [-1.91, 2.05, 32.11], [0.88, 2.95, 31.95], [-2.89, 4.92, 49.07], [-0.04, 5.87, 48.94], [-2.89, 4.92, 47.05], [-0.99, 3.97, 47.05], [-1.94, 6.82, 47.05], [-0.04, 5.87, 45.15], [-2.88, 4.92, 45.01], [-0.04, 5.86, 42.57], [-2.88, 4.92, 42.42], [-0.04, 5.86, 40.52], [-1.94, 6.81, 40.52], [-0.98, 3.96, 40.52], [2.81, 6.81, 38.62], [-0.04, 5.86, 38.47], [-2.89, 4.89, 36.02], [-0.03, 5.86, 35.89], [-2.88, 4.92, 33.98], [-0.99, 3.97, 33.97], [-1.93, 6.82, 34.01], [-0.06, 5.88, 32.1], [2.83, 6.85, 31.96], [2.81, 6.81, 49.07], [-5.73, 3.97, 48.94], [2.81, 6.82, 47.05], [-2.89, 9.66, 47.05], [-0.04, 1.12, 47.05], [-5.74, 3.97, 45.15], [2.81, 6.82, 45.01], [-5.73, 3.96, 42.57], [2.81, 6.81, 42.42], [-5.73, 3.96, 40.52], [-0.04, 1.12, 40.52], [-2.88, 9.66, 40.52], [-2.88, 4.92, 38.62], [-5.73, 3.96, 38.47], [2.8, 6.77, 36.02], [-5.73, 3.96, 35.89], [2.81, 6.81, 33.98], [-2.88, 9.65, 33.98], [-0.04, 1.11, 34.03], [-5.75, 3.98, 32.15], [-2.88, 4.99, 31.95], [0.91, 3.02, 49.07], [-3.83, 7.77, 48.94], [0.91, 3.02, 47.05], [-4.78, 5.87, 47.05], [1.86, 4.92, 47.05], [-3.84, 7.76, 45.15], [0.91, 3.02, 45.01], [-3.83, 7.76, 42.57], [0.91, 3.02, 42.42], [-3.83, 7.76, 40.52], [1.86, 4.92, 40.52], [-4.78, 5.86, 40.52], [-0.99, 8.71, 38.62], [-3.83, 7.76, 38.47], [0.91, 3.05, 36.02], [-3.84, 7.77, 35.88], [0.91, 3.02, 33.98], [-4.79, 5.87, 34.0], [1.86, 4.91, 33.94], [-3.81, 7.74, 32.11], [-0.98, 8.67, 31.96]], "largest_force_eV_per_A": 0.046}, "notes_on_the_results": {"warnings": ["r²SCAN all but closes SnO's gap, so its edges are less sure."]}, "run_times": ["structure search with the learned potential PET-MAD and D3 (184 atoms): 450 s on 16 vCPUs (AMD EPYC).", "r²SCAN+rVV10 potentials and edges of a bulk crystal in our DFT code, 2 runs (4 to 7 atoms): 5 to 7 s each on 16 vCPUs (AMD EPYC, Intel Xeon).", "HSE06 band edges of a bulk crystal in our DFT code, 2 runs (4 to 7 atoms): 8 s each on 16 vCPUs (AMD EPYC, Intel Xeon).", "r²SCAN+rVV10 relaxation of a slab in our DFT code, 3 runs (84 to 184 atoms): 45 to 435 s each on 16 vCPUs (AMD EPYC, Intel Xeon).", "r²SCAN+rVV10 single point of a slab in our DFT code (184 atoms): 252 s on 60 vCPUs (Intel Xeon).", "r²SCAN+rVV10 single point of a slab in our DFT code, 2 runs (84 to 100 atoms): 256 to 314 s each on 16 vCPUs (Intel Xeon)."]}